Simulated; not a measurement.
{"property": "energy of a planar fault", "host": "Al3Sc", "host_structure": "L1₂", "fault": "coherent twin boundary on (1 1 1)", "condition": "−2% of biaxial strain", "series": ["The coherent twin boundary on (1 1 1) in L1₂ Al3Sc, by biaxial strain"], "definition": "The energy is the excess over the perfect crystal, for each unit of the fault's area. The crystal is mirrored across the boundary. The strain lies in the fault's plane, and the crystal is free along the normal.", "method": "r²SCAN, with plane waves and PAW, in a periodic cell of 56 atoms with no vacuum, and two boundaries in its 33 Å. Its structure was searched for in the unstrained neutral crystal. The learned potential PET-MAD relaxed 4 shaken starts, and 4 in cells doubled in the plane. r²SCAN relaxed the ideal structure, the potential's lowest and a shake of the best, with the atoms and the cell's third vector free. No atom was added or removed. The best was then shaken and relaxed again with the biaxial strain, so a quite different form that this favours would be missed. The plane waves faded out smoothly about a cutoff of 330 eV, with Gaussian smearing of 0.2 eV, and energies are taken to zero width. It was relaxed on 7×7×2 k-points, and its energy is on 14×14×3. The DFT code's search for lower electronic states ran on each final structure, on the coarser mesh, and included magnetic ones. PBEsol, RPBE and LDA repeated it as single points on r²SCAN's structures, at 300, 300 and 300 eV. The structures were scaled by 0.996 for PBEsol, 1.013 for RPBE and 0.987 for LDA, which brings the pure host to that functional's own volume. There is no spin–orbit coupling, and no vibration or temperature. Neighbours are listed out to 3.53 Å, or to 1.22 times the nearest one's distance if that is more.", "known_errors": "Boundaries of this sort haven't been checked against measurements. Cells half as long again moved 14 faults' energies by 1.2 mJ/m² (0.5%) on average, and at most by 9 (2.5%). A search with about three times the starts changed none of 19 boundaries drawn at random. A metal's expansion is an estimate, corrected by the finer mesh's stress and a guessed stiffness, and can differ by 0.05 Å from its relaxed structure's. The effect of strain or of carriers hasn't been checked against measurements.", "fault_energy_mJ_per_m2": {"r2SCAN": 107, "PBEsol": 110, "RPBE": 95.3, "LDA": 121}, "agreement": "The methods agree on the sign. They span 25.7, or 24% of their mean size.", "at_the_fault_r2SCAN": {"energy_for_each_cell_of_the_plane_meV": 185.4, "area_of_that_cell_ang2": 27.78, "on_the_coarser_mesh_mJ_per_m2": 94.8, "expansion_along_the_normal_ang": -0.04, "nearest_inequivalent_atoms": [{"element": "Al", "height_ang": -4.75, "neighbours_ang": "4 Al at 2.832, 2 Sc at 2.832, 2 Sc at 2.885, 4 Al at 2.884", "bader_charge_e": -0.42}, {"element": "Sc", "height_ang": -4.73, "neighbours_ang": "6 Al at 2.832, 3 Al at 2.875, 3 Al at 2.896", "bader_charge_e": 1.24}, {"element": "Sc", "height_ang": -2.37, "neighbours_ang": "6 Al at 2.832, 3 Al at 2.883, 3 Al at 2.915", "bader_charge_e": 1.23}, {"element": "Al", "height_ang": -2.37, "neighbours_ang": "2 Al at 2.827, 2 Sc at 2.832, 2 Al at 2.837, 2 Al at 2.861, 2 Sc at 2.875, 2 Al at 2.885", "bader_charge_e": -0.37}, {"element": "Al", "height_ang": 0.0, "neighbours_ang": "2 Al at 2.727, 2 Sc at 2.833, 4 Al at 2.861, 2 Sc at 2.915, 2 Al at 2.937", "bader_charge_e": -0.49}, {"element": "Sc", "height_ang": 0.0, "neighbours_ang": "6 Al at 2.833, 6 Al at 2.876", "bader_charge_e": 1.24}]}, "perfect_crystal_r2SCAN": {"space_group": "Pm-3m (221)", "unstrained_cell_to_which_the_indices_refer": {"a_ang": 4.087, "b_ang": 4.087, "c_ang": 4.087, "alpha": 90.0, "beta": 90.0, "gamma": 90.0}, "bulk_modulus_at_fixed_shape_and_sites_GPa": 94, "stress_xx_yy_zz_GPa_tension_positive": [-5.1, -5.1, 0.0], "atoms": [{"element": "Al", "neighbours_ang": "4 Al at 2.832, 2 Sc at 2.832, 4 Al at 2.885, 2 Sc at 2.885", "bader_charge_e": -0.41}, {"element": "Sc", "neighbours_ang": "6 Al at 2.832, 6 Al at 2.885", "bader_charge_e": 1.23}]}, "structure_r2SCAN": {"space_group": "P6_3/mmc (194)", "cell_ang": [[5.664, 0.0, 0.0], [2.832, 4.905, 0.0], [0.0, 0.0, 33.243]], "atoms_ang": ["Sc 2.828 1.638 1.227", "Al 7.077 4.091 1.230", "Al 5.660 1.638 1.230", "Al 4.244 4.091 1.230", "Sc -0.004 0.003 3.620", "Al 4.244 2.455 3.606", "Al 2.828 0.004 3.606", "Al 1.413 2.455 3.606", "Sc 5.660 3.273 5.980", "Al 1.415 0.822 5.983", "Al 2.828 3.270 5.983", "Al 4.242 0.822 5.983", "Al 4.192 4.121 8.351", "Al 5.660 1.577 8.351", "Al 7.129 4.121 8.351", "Sc 2.828 1.638 8.351", "Al 4.242 0.822 10.718", "Al 2.828 3.270 10.718", "Al 1.415 0.822 10.718", "Sc 5.660 3.273 10.721", "Al 1.413 2.455 13.096", "Al 2.828 0.004 13.096", "Al 4.244 2.455 13.096", "Sc -0.004 0.003 13.081", "Al 4.244 4.091 15.472", "Al 5.660 1.638 15.472", "Al 7.077 4.091 15.472", "Sc 2.828 1.638 15.475", "Al 4.245 0.820 17.851", "Al 2.828 3.274 17.851", "Al 1.412 0.820 17.851", "Sc 5.660 3.273 17.849", "Al 1.412 2.456 20.227", "Al 2.828 0.002 20.227", "Al 4.245 2.456 20.227", "Sc -0.004 0.003 20.242", "Al 4.247 4.089 22.605", "Al 5.660 1.641 22.605", "Al 7.074 4.089 22.605", "Sc 2.828 1.638 22.602", "Al 4.297 0.790 24.972", "Al 2.828 3.334 24.972", "Al 1.360 0.790 24.972", "Sc 5.660 3.273 24.972", "Sc 2.828 1.638 27.343", "Al 7.074 4.089 27.340", "Al 5.660 1.641 27.340", "Al 4.247 4.089 27.340", "Sc -0.004 0.003 29.703", "Al 4.245 2.456 29.718", "Al 2.828 0.002 29.718", "Al 1.412 2.456 29.718", "Sc 5.660 3.273 32.096", "Al 1.412 0.820 32.093", "Al 2.828 3.274 32.093", "Al 4.245 0.820 32.093"]}, "run_times": ["r²SCAN relaxation of the perfect crystal, in the DFT code (4 atoms): 14 s on 8 vCPUs (AMD EPYC).", "a search of a boundary's structures on the learned potential PET-MAD (56 atoms): 54 s on 16 vCPUs (AMD EPYC).", "r²SCAN relaxation of a fault, with single points of it and of the perfect crystal, in the DFT code (56 atoms): 358 s on 16 vCPUs (AMD EPYC).", "r²SCAN relaxation of a fault under its strain or carriers, with single points of it and of the perfect crystal, in the DFT code (56 atoms): 2,199 s on 16 vCPUs (Intel Xeon).", "PBEsol search for the perfect crystal's volume, in the DFT code (4 atoms): 5 s on 8 vCPUs (AMD EPYC).", "PBEsol single points on r²SCAN's structures, in the DFT code (56 atoms): 97 s on 16 vCPUs (AMD EPYC).", "RPBE search for the perfect crystal's volume, in the DFT code (4 atoms): 6 s on 8 vCPUs (AMD EPYC).", "RPBE single points on r²SCAN's structures, in the DFT code (56 atoms): 138 s on 16 vCPUs (Intel Xeon).", "LDA search for the perfect crystal's volume, in the DFT code (4 atoms): 5 s on 8 vCPUs (AMD EPYC).", "LDA single points on r²SCAN's structures, in the DFT code (56 atoms): 104 s on 16 vCPUs (Intel Xeon)."]}